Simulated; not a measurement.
{"reaction": "MoI4 + Zn(C2H5)2 → Mo(C2H5)I3 + Zn(C2H5)I", "what": "Exchange of ligands in the gas: I on Mo changes places with C2H5 on the Zn of Zn(C2H5)2.", "about": "One reaction of two uncharged molecules in the gas. The first is a precursor for atomic layer or chemical vapour deposition, a fragment of one or the product of its earlier exchanges, and the other a co-reactant, etchant, by-product or radical that it may meet. Such reactions run where doses overlap, and are only analogues of those on a surface. The reaction was listed by rule, so the same pair may react faster in another way, and its molecules may never have been made. Each is taken as a monomer, though some, such as BH3 and many of Al's, dimerise. Formulas show which atoms are joined, and no multiple bonds.", "method": {"program": "PySCF 2.15.1, in Gaussian basis sets with density fitting. Elements beyond Kr have scalar-relativistic core potentials, and lighter ones no relativity.", "search": "The learned potential OrbMol-v2 searched each molecule's shapes, conformers and spins. It sought the path from random guesses with the bonds half made, and by drawing the free molecules together, and followed each saddle down on both sides. Isomers of one complex are taken to interconvert freely.", "structures": "The lowest few forms of each molecule and the lowest path's saddles were relaxed in ωB97X-D3(BJ), in def2-TZVP with def2-SVP on C and H. So were that path's intermediates, and the reactants' complex and the deepest one where the potential binds them by over 34 kJ/mol, in one whole spin. That functional also gave the harmonic vibrations (by finite differences), the dipoles, the Mayer bond orders and the Hirshfeld charges, whose free atoms are spherical, spin-restricted Hartree–Fock ones.", "energies": "Single points on those structures in def2-TZVPD, with no counterpoise correction. ωB97M-V is the main method, and each molecule has the spin that is lowest in it. Open shells are unrestricted, and so is a singlet saddle, pair's complex or molecule with a partly filled d shell, where ωB97X-D3(BJ) finds that lower. Those states were tested for stability only in that functional, from which the others start. The d⁰ molecules of Cr, Ru and Os were tested too, unless a doubt says otherwise, but are taken as open shells only where all four functionals prefer that by 8 kJ/mol or more, since exact exchange favours it. Other singlet molecules are restricted and untested. r²SCAN has no exact exchange, and usually puts barriers too low. Spin–orbit coupling is left out, but for the levels of free O, OH and halogen atoms, which are from separate first-order PBE0 runs in our DFT code.", "CCSD(T)": "On restricted Hartree–Fock orbitals with a frozen core, in def2-TZVPP, plus MP2's change on going to def2-QZVPP. It isn't extrapolated to a complete basis. Transition metals' outer s and p shells, and the d shells of Ga to Br and In to I, are correlated in these valence bases with no counterpoise correction, which overbinds their saddles and complexes (by up to 26 kJ/mol, or 39%, in a few tests in MP2).", "thermal_terms": "Ideal gases at 1 bar, of rigid rotors with unscaled harmonic vibrations, each in one conformer. The entropy of modes under about 100 cm⁻¹ is damped by Grimme's formula. All the methods share these terms.", "rates": "Transition-state theory from the free reactants over each saddle, with Eckart's tunnelling. That is in series with their meeting, as hard spheres 5 Å across, and with the products' parting, by detailed balance with such a meeting (or for a single product, with its falling apart at kT/h). They're forward rates, in the limit of high pressure, with any complex in a steady state. An error of 10 kJ/mol changes one eightfold at 300 °C. The shared entropies' error can be tenfold too, and isn't in the spread."}, "known_errors": ["Against measurements on small molecules, ωB97M-V missed three of our five marks. Its reaction enthalpies are off by 7 kJ/mol on average (8%) in 27 cases with no transition metal, which passed, and by 20 (24%) in 14 with one, which missed. Its 16 rates of abstraction are off threefold on average, which passed. Its 12 other rates are off twentyfold, and their changes between like cases by 106%, which missed. The worst are its only two of transition metals: Ti(NMe2)4 with NH3 is ten million times too slow, for no known reason, and Fe(CO)4 with H2, which changes spin, 20,000 times too fast. Its 20 activation energies are off by 7 kJ/mol (42%), which missed. In that order CCSD(T), which lacks that Ti case, is off by 6%, 16%, elevenfold, eightfold and 21%. Four more cases have no calculated rate. Nearly all the rates are of silanes and germanes, and none is of Mo, W, Ru, Rh or Ir, nor of an exchange between centres, a silylation, an addition to an oxo or a transfer of O.", "In 47 random cases with a rate, most of them small, a separate search from other random starts gave one over ten times higher in 1 (2%), by 300,000 times, and over ten times lower in 2.", "DFT refines only the potential's lowest saddle for a stage, unless that fails. "], "molecules": {"MoI4": {"spin": "triplet", "other_spins_over_it_kJ_mol": {"singlet, as one determinant that mixes spins (⟨S²⟩ is 1.01 in ωB97M-V), so the pure spin's gap can be twice this": {"ωB97M-V": 33.4, "PW6B95-D3(BJ)": 30.6, "PBE0-D3(BJ)": 33.5, "r²SCAN-D4": 39.8}}, "reacting_bonds": ["Mo–I 2.53 Å, order 1.28"], "charges_e": ["Mo +0.34"], "dipole_D": 0.0, "symmetry_number": 12}, "Zn(C2H5)2": {"spin": "singlet", "reacting_bonds": ["Zn–C 1.96 Å, order 0.97"], "charges_e": ["Zn +0.48"], "dipole_D": 0.13, "symmetry_number": 2}, "Mo(C2H5)I3": {"spin": "triplet", "other_spins_over_it_kJ_mol": {"singlet, as one determinant that mixes spins (⟨S²⟩ is 0.96 in ωB97M-V), so the pure spin's gap can be twice this": {"ωB97M-V": 33.5, "PW6B95-D3(BJ)": 30.8, "PBE0-D3(BJ)": 34.4, "r²SCAN-D4": 41.6}}, "reacting_bonds": ["Mo–C 2.04 Å, order 1.08"], "charges_e": ["Mo +0.42"], "dipole_D": 3.48, "symmetry_number": 1}, "Zn(C2H5)I": {"spin": "singlet", "reacting_bonds": ["Zn–I 2.42 Å, order 1.10"], "charges_e": ["Zn +0.45"], "dipole_D": 2.2, "symmetry_number": 1}}, "reaction_enthalpy_at_298_K_kJ_mol": {"ωB97M-V": -74.0, "PW6B95-D3(BJ)": -61.0, "PBE0-D3(BJ)": -64.7, "r²SCAN-D4": -57.4, "CCSD(T)": -56.7, "range": "17.3 kJ/mol, 28% of their mean size", "signs": "agree"}, "of_which_zero_point_kJ_mol": 0.2, "reaction_entropy_at_298_K_J_mol_K": 9.5, "ωB97M-V_reaction_free_energy_at_1_bar_kJ_mol": {"100 °C": -78.1, "200 °C": -79.9, "300 °C": -81.9, "400 °C": -84.0}, "paths": [{"whole_spin": "triplet", "tries": 176, "path": "The lowest found. A lower one may exist.", "stages": [{"imaginary_mode_cm-1": "35i", "enthalpy_over_the_free_reactants_at_298_K_kJ_mol": {"ωB97M-V": -15.5, "PW6B95-D3(BJ)": -24.6, "PBE0-D3(BJ)": -19.2, "r²SCAN-D4": -6.1, "range": "18.5 kJ/mol, 113% of their mean size", "signs": "agree"}, "of_which_zero_point_kJ_mol": 4.5, "entropy_at_298_K_J_mol_K": -193.4, "parting": ["Mo–I 2.60 Å, order 1.10", "Zn–C 2.13 Å, order 0.56"], "forming": ["Mo–C 2.46 Å, order 0.47", "Zn–I 2.85 Å, order 0.23"], "other_bonds_between_the_two": ["Mo–Zn 2.72 Å, order 0.21", "I–Zn 2.87 Å, order 0.20"], "charge_on_the_first_reactants_atoms_e": 0.01, "spin_on_them": 1.91, "structure_Å": "Mo 0.00 0.00 0.00; I 1.46 -1.01 1.85; I -1.62 -2.03 -0.03; I 0.62 -0.25 -2.50; I -1.90 1.69 0.50; Zn 0.13 2.34 -1.38; C -0.38 3.65 -2.75; H -0.53 4.63 -2.27; H -1.37 3.35 -3.15; C 0.63 3.77 -3.90; H 1.62 4.10 -3.54; H 0.79 2.81 -4.42; H 0.31 4.50 -4.67; C 1.57 1.89 0.12; H 2.37 1.15 -0.05; H 1.34 1.90 1.19; C 2.17 3.28 -0.22; H 2.50 3.36 -1.27; H 3.05 3.47 0.41; H 1.46 4.11 -0.04"}], "lowest_complexes_found": [{"what": "the products' complex", "enthalpy_over_the_free_reactants_at_298_K_kJ_mol": {"ωB97M-V": -147.2, "PW6B95-D3(BJ)": -142.8, "PBE0-D3(BJ)": -136.5, "r²SCAN-D4": -113.8, "range": "33.4 kJ/mol, 25% of their mean size", "signs": "agree"}, "entropy_at_298_K_J_mol_K": -183.4, "parting": ["Mo–I 2.80 Å, order 0.70", "Zn–C 4.81 Å, order 0.00"], "forming": ["Mo–C 2.08 Å, order 1.05", "Zn–I 2.62 Å, order 0.54"], "other_bonds_between_the_two": ["Mo–C 2.47 Å, order 0.26", "Mo–H 2.05 Å, order 0.21", "I–Zn 2.75 Å, order 0.35", "I–Zn 2.80 Å, order 0.30"], "charge_on_the_first_reactants_atoms_e": -0.11, "spin_on_them": 1.97}, {"what": "an intermediate with both the old and the new bonds, off the path that was found", "enthalpy_over_the_free_reactants_at_298_K_kJ_mol": {"ωB97M-V": -35.3, "PW6B95-D3(BJ)": -43.6, "PBE0-D3(BJ)": -38.8, "r²SCAN-D4": -21.9, "range": "21.7 kJ/mol, 62% of their mean size", "signs": "agree"}, "entropy_at_298_K_J_mol_K": -176.0, "parting": ["Mo–I 2.61 Å, order 1.08", "Zn–C 2.13 Å, order 0.55"], "forming": ["Mo–C 2.39 Å, order 0.52", "Zn–I 2.82 Å, order 0.26"], "other_bonds_between_the_two": ["Mo–Zn 2.75 Å, order 0.16", "I–Zn 2.83 Å, order 0.20"], "charge_on_the_first_reactants_atoms_e": 0.02, "spin_on_them": 1.92}]}], "rates": {"°C": [100, 200, 300, 400], "log10_rate_constant_cm3_per_molecule_and_s": {"ωB97M-V": [-14.4, -14.7, -14.9, -14.9], "PW6B95-D3(BJ)": [-13.1, -13.7, -14.0, -14.2], "PBE0-D3(BJ)": [-13.9, -14.3, -14.5, -14.7], "r²SCAN-D4": [-15.7, -15.7, -15.7, -15.7], "range": [2.6, 2.0, 1.7, 1.5]}, "ωB97M-V_log10_chance_per_collision": [-4.7, -5.1, -5.3, -5.4], "ωB97M-V_limited_at_300_°C_by": "a saddle", "ωB97M-V_tunnelling_factor_at_the_highest_saddle": [1.0, 1.0, 1.0, 1.0]}, "doubts": ["Some of these results are doubtful; see the notes after them."], "notes_on_the_results": {"doubts": ["Its highest saddle lies below the free reactants in electronic energy, where transition-state theory overstates the rate. No barrier was sought on the way into the complex before it."]}, "run_times": ["search over shapes, conformers and spins, with the learned potential OrbMol-v2, 4 runs (5 to 15 atoms): 13 to 42 s each on 4 vCPUs (AMD EPYC, Intel Xeon).", "ωB97X-D3(BJ) relaxations and vibrations, and single points in four functionals, in PySCF (5 atoms): 7,653 s on 16 vCPUs (AMD EPYC).", "ωB97X-D3(BJ) relaxations and vibrations, and single points in four functionals, in PySCF, 2 runs (11 to 15 atoms): 303 to 5,858 s each on 8 vCPUs (AMD EPYC).", "ωB97X-D3(BJ) relaxations and vibrations, and single points in four functionals, in PySCF (9 atoms): 239 s on 4 vCPUs (AMD EPYC).", "search for a reaction's path, with the learned potential OrbMol-v2, 2 runs (20 atoms): 661 to 918 s each on 16 vCPUs (AMD EPYC, Intel Xeon).", "ωB97X-D3(BJ) saddle search and vibrations, and single points in four functionals, in PySCF (20 atoms): 8,749 s on 16 vCPUs (AMD EPYC).", "ωB97X-D3(BJ) relaxation of a complex, its vibrations, and single points in four functionals, in PySCF, 2 runs (20 atoms): 8,283 to 12,652 s each on 16 vCPUs (AMD EPYC).", "CCSD(T) in a triple-zeta basis, and MP2 in that and a quadruple-zeta one, in PySCF (5 atoms): 5,067 s on 32 vCPUs (AMD EPYC).", "CCSD(T) in a triple-zeta basis, and MP2 in that and a quadruple-zeta one, in PySCF, 2 runs (9 to 15 atoms): 576 to 1,568 s each on 16 vCPUs (AMD EPYC).", "CCSD(T) in PySCF, with no result as it passed its time limit: 24,004 s on 32 vCPUs (AMD EPYC).", "CCSD(T) in a triple-zeta basis, and MP2 in that and a quadruple-zeta one, in PySCF (11 atoms): 11,186 s on 60 vCPUs (Intel Xeon)."]}